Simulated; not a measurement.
{"formula": "Zr5SbAs2", "space_group": "I4/mcm", "property": "plasma frequency and Fermi velocity", "method": {"name": "r²SCAN", "program": "The DFT code and BoltzTraP2 26.3.1", "known_error": "In our tests on 28 metals, its plasma frequencies missed the measured ones by 13% in the median and were mostly too high, most of all in the magnets Fe and FeSn, at 1.7 and 2.6 times the measured."}, "notes": ["BoltzTraP2 interpolated the bands from 452 irreducible k-points. The sums over the Fermi surface are at 300 K, without spin–orbit coupling. The plasma frequency is Drude's, unscreened. All electrons are taken to have one mean free path λ, which isn't calculated. Correlations that make electrons heavier are left out."], "structure": {"cell": {"a": 7.149, "c": 12.776}, "sites": [["Zr", "4c", 0, 0, 0], ["Zr", "16l", 0.1561, 0.6561, 0.146], ["Sb", "4a", 0, 0, 0.25], ["As", "8h", 0.3548, 0.8548, 0]], "relaxed_in": "r²SCAN", "starting_structure": "a guess, made by putting other elements into another crystal's structure, and relaxing or resizing it with learned potentials"}, "values": {"plasma_frequency_eV": 2.09, "rms_fermi_velocity_1e5_m_per_s": 2.92, "resistivity_times_mean_free_path_1e-16_ohm_m2": 35.7, "lowest_plasma_frequency_eV": 1.88, "highest_plasma_frequency_eV": 2.45, "resistivity_times_mean_free_path_along_best_axis_1e-16_ohm_m2": 26.6, "resistivity_times_mean_free_path_along_worst_axis_1e-16_ohm_m2": 43.1}, "ground_state": {"method": "r²SCAN", "program": "dft", "energy_above_hull_meV_per_atom": 0, "magnetic_order": "none"}, "notes_on_the_results": {"notes": ["The plasma frequency is 1.88 eV in the ab plane and 2.45 along c, with a root mean square of 2.09. On their own k-mesh, these sums have 0.40 states per eV and atom at the Fermi level.", "The resistivity times λ is 43.1 × 10⁻¹⁶ Ω m² in the ab plane and 26.6 along c, with a harmonic mean of 35.7."]}, "run_times": {"this_property": ["r²SCAN single point with band energies, 7 runs (16 atoms, 147 k-points): from 9 s (bands at 30 k-points) to 53 s (bands at 320 k-points) on 16 vCPUs (AMD EPYC), summing to 3.4 min.", "BoltzTraP2, band interpolation and Boltzmann transport, 4 runs (16 atoms, 8 bands): from 3 s (30 irreducible k-points) to 4 s (452 irreducible k-points) on 4 vCPUs (Intel Xeon), summing to 14 s.", "Together these used 56 vCPU-minutes."]}}